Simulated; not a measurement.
{"series": "Slip in B2 RuAl", "what_changes": "the fault or slip", "about": "These values are gathered from the members' own records, and the series may have further members that aren't given here. A pair of members is compared in the methods that have both. The methods disagree on it if two put it in opposite orders, each by more than any stated margin, and it's otherwise too close to tell if one is within that margin. Signs are counted likewise. A percentage is null where the mean size is within the margin. Agreement between methods doesn't show that they're right.", "quantities": [{"quantity": "the highest energy on the straight path, in mJ/m²", "methods_and_checks": ["r²SCAN relaxed a member in the DFT code, with plane waves and PAW, and any other functional is a single point on that structure, scaled to its own volume but for HSE06 and TASK. The energy of slip hasn't been checked against measurements."], "members": [{"member": "slip by 1/2[1 -1 1] on (1 1 0)", "note": "r²SCAN gave atoms moments of up to 0.28 μB, though the host isn't a magnet. It tends to overstate metals' magnetism.", "r2SCAN": 1125.0, "PBEsol": 1110.0, "RPBE": 998.0, "LDA": 1151.0}, {"member": "slip by 1/2[1 1 -1] on (1 1 2)", "r2SCAN": 1309.0, "PBEsol": 1264.0, "RPBE": 1140.0, "LDA": 1303.0}, {"member": "slip by [0 0 1] on (1 0 0)", "note": "r²SCAN gave atoms moments of up to 0.34 μB, though the host isn't a magnet. It tends to overstate metals' magnetism.", "r2SCAN": 2020.0, "PBEsol": 2024.0, "RPBE": 1772.0, "LDA": 2047.0}, {"member": "slip by [0 0 1] on (1 1 0)", "note": "r²SCAN gave atoms moments of up to 0.39 μB, though the host isn't a magnet. It tends to overstate metals' magnetism. The free path has a cusp or a jump between two of its points, so its true top may lie between them.", "r2SCAN": 1130.0, "PBEsol": 1235.0, "RPBE": 1058.0, "LDA": 1255.0}], "agreement": {"margin": 5.0, "all methods": {"on_each_member's_sign": {"agree": 4, "disagree": 0}, "on_each_pair's_order": {"agree": 5, "disagree": 0, "too_close_to_tell": 1}}, "PBEsol against r2SCAN": {"on_each_member's_sign": {"agree": 4, "disagree": 0}, "on_each_pair's_order": {"agree": 5, "disagree": 0, "too_close_to_tell": 1}, "mean_difference": 12.2, "mean_absolute_difference_as_percent_of_the_mean_size": 3.0, "mean_absolute_difference_in_changes_between_members_as_percent_of_their_mean_size": 16.4}, "RPBE against r2SCAN": {"on_each_member's_sign": {"agree": 4, "disagree": 0}, "on_each_pair's_order": {"agree": 5, "disagree": 0, "too_close_to_tell": 1}, "mean_difference": -154.0, "mean_absolute_difference_as_percent_of_the_mean_size": 11.0, "mean_absolute_difference_in_changes_between_members_as_percent_of_their_mean_size": 19.9}, "LDA against r2SCAN": {"on_each_member's_sign": {"agree": 4, "disagree": 0}, "on_each_pair's_order": {"agree": 5, "disagree": 0, "too_close_to_tell": 1}, "mean_difference": 43.0, "mean_absolute_difference_as_percent_of_the_mean_size": 3.3, "mean_absolute_difference_in_changes_between_members_as_percent_of_their_mean_size": 13.8}}}, {"quantity": "the highest energy on the path that relaxes sideways, in mJ/m²", "methods_and_checks": ["r²SCAN relaxed a member in the DFT code, with plane waves and PAW, and any other functional is a single point on that structure, scaled to its own volume but for HSE06 and TASK. The energy of slip hasn't been checked against measurements."], "members": [{"member": "slip by 1/2[1 -1 1] on (1 1 0)", "note": "r²SCAN gave atoms moments of up to 0.28 μB, though the host isn't a magnet. It tends to overstate metals' magnetism.", "r2SCAN": 1005.0, "PBEsol": 1005.0, "RPBE": 894.0, "LDA": 1030.0}, {"member": "slip by [0 0 1] on (1 1 0)", "note": "r²SCAN gave atoms moments of up to 0.39 μB, though the host isn't a magnet. It tends to overstate metals' magnetism. The free path has a cusp or a jump between two of its points, so its true top may lie between them.", "r2SCAN": 1025.0, "PBEsol": 1036.0, "RPBE": 914.0, "LDA": 1059.0}], "agreement": {"margin": 5.0, "all methods": {"on_each_member's_sign": {"agree": 2, "disagree": 0}, "on_each_pair's_order": {"agree": 1, "disagree": 0}}, "PBEsol against r2SCAN": {"on_each_member's_sign": {"agree": 2, "disagree": 0}, "on_each_pair's_order": {"agree": 1, "disagree": 0}, "mean_difference": 5.5, "mean_absolute_difference_as_percent_of_the_mean_size": 0.5, "mean_absolute_difference_in_changes_between_members_as_percent_of_their_mean_size": 55.0}, "RPBE against r2SCAN": {"on_each_member's_sign": {"agree": 2, "disagree": 0}, "on_each_pair's_order": {"agree": 1, "disagree": 0}, "mean_difference": -111.0, "mean_absolute_difference_as_percent_of_the_mean_size": 10.9, "mean_absolute_difference_in_changes_between_members_as_percent_of_their_mean_size": 0.0}, "LDA against r2SCAN": {"on_each_member's_sign": {"agree": 2, "disagree": 0}, "on_each_pair's_order": {"agree": 1, "disagree": 0}, "mean_difference": 29.5, "mean_absolute_difference_as_percent_of_the_mean_size": 2.9, "mean_absolute_difference_in_changes_between_members_as_percent_of_their_mean_size": 45.0}}}]}